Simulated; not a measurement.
{"series": "Paramagnetic pairs with Al on a site of Ti in rutile TiO₂, at the charge +1", "what_changes": "its partner (a small v is a vacancy)", "about": "These values are gathered from the members' own records, and the series may have further members that aren't given here. A pair of members is compared in the methods that have both. The methods disagree on it if two put it in opposite orders, each by more than any stated margin, and it's otherwise too close to tell if one is within that margin. Signs are counted likewise. A percentage is null where the mean size is within the margin. Agreement between methods doesn't show that they're right.", "quantities": [{"quantity": "the principal hyperfine coupling of ¹⁷O, for the shell and along the axis where it's largest in HSE06, in MHz", "methods_and_checks": ["These are calculated by DFT in VASP, in HSE06, a dielectric-dependent PBE0, r²SCAN and PBEsol, all at HSE06's static structure, with no spin–orbit coupling. Even in the hybrids, a small isotropic part can be off by tens of per cent or more for that reason, as each record's tests on radicals show. Each cell has one k-point. For the same spin density a coupling goes as 1/S. Against measured couplings, HSE06's median error in size was 7% for nuclei other than transition-metal guests' own, which passed our check, and 39% for those, which missed it: d³ and d⁵ ions were too small, and the d⁷ and d⁸ ions of Co, Ni and Cu too large."], "members": [{"member": "F_O, S = 1/2", "HSE06": -315.0, "DD-PBE0": -287.0, "r²SCAN": -337.0, "PBEsol": -185.0}, {"member": "H_i, S = 1/2", "HSE06": -313.0, "DD-PBE0": -283.0, "r²SCAN": -331.0, "PBEsol": -182.0}], "agreement": {"margin": 1.0, "all methods": {"on_each_member's_sign": {"agree": 2, "disagree": 0}, "on_each_pair's_order": {"agree": 1, "disagree": 0}}, "DD-PBE0 against HSE06": {"on_each_member's_sign": {"agree": 2, "disagree": 0}, "on_each_pair's_order": {"agree": 1, "disagree": 0}, "mean_difference": 29.0, "mean_absolute_difference_as_percent_of_the_mean_size": 9.2, "mean_absolute_difference_in_changes_between_members_as_percent_of_their_mean_size": 100.0}, "r²SCAN against HSE06": {"on_each_member's_sign": {"agree": 2, "disagree": 0}, "on_each_pair's_order": {"agree": 1, "disagree": 0}, "mean_difference": -20.0, "mean_absolute_difference_as_percent_of_the_mean_size": 6.4, "mean_absolute_difference_in_changes_between_members_as_percent_of_their_mean_size": 200.0}, "PBEsol against HSE06": {"on_each_member's_sign": {"agree": 2, "disagree": 0}, "on_each_pair's_order": {"agree": 1, "disagree": 0}, "mean_difference": 130.0, "mean_absolute_difference_as_percent_of_the_mean_size": 41.6, "mean_absolute_difference_in_changes_between_members_as_percent_of_their_mean_size": 50.0}}}, {"quantity": "the principal hyperfine coupling of ⁴⁷Ti, for the shell and along the axis where it's largest in HSE06, in MHz", "methods_and_checks": ["These are calculated by DFT in VASP, in HSE06, a dielectric-dependent PBE0, r²SCAN and PBEsol, all at HSE06's static structure, with no spin–orbit coupling. Even in the hybrids, a small isotropic part can be off by tens of per cent or more for that reason, as each record's tests on radicals show. Each cell has one k-point. For the same spin density a coupling goes as 1/S. Against measured couplings, HSE06's median error in size was 7% for nuclei other than transition-metal guests' own, which passed our check, and 39% for those, which missed it: d³ and d⁵ ions were too small, and the d⁷ and d⁸ ions of Co, Ni and Cu too large."], "members": [{"member": "F_O, S = 1/2", "HSE06": 3.16, "DD-PBE0": 2.81, "r²SCAN": 4.38, "PBEsol": 2.23}, {"member": "H_i, S = 1/2", "HSE06": 3.46, "DD-PBE0": 3.01, "r²SCAN": 4.45, "PBEsol": 2.23}], "agreement": {"margin": 1.0, "all methods": {"on_each_member's_sign": {"agree": 2, "disagree": 0}, "on_each_pair's_order": {"agree": 0, "disagree": 0, "too_close_to_tell": 1}}, "DD-PBE0 against HSE06": {"on_each_member's_sign": {"agree": 2, "disagree": 0}, "on_each_pair's_order": {"agree": 0, "disagree": 0, "too_close_to_tell": 1}, "mean_difference": -0.4, "mean_absolute_difference_as_percent_of_the_mean_size": 12.1, "mean_absolute_difference_in_changes_between_members_as_percent_of_their_mean_size": null}, "r²SCAN against HSE06": {"on_each_member's_sign": {"agree": 2, "disagree": 0}, "on_each_pair's_order": {"agree": 0, "disagree": 0, "too_close_to_tell": 1}, "mean_difference": 1.1, "mean_absolute_difference_as_percent_of_the_mean_size": 33.4, "mean_absolute_difference_in_changes_between_members_as_percent_of_their_mean_size": null}, "PBEsol against HSE06": {"on_each_member's_sign": {"agree": 2, "disagree": 0}, "on_each_pair's_order": {"agree": 0, "disagree": 0, "too_close_to_tell": 1}, "mean_difference": -1.08, "mean_absolute_difference_as_percent_of_the_mean_size": 32.6, "mean_absolute_difference_in_changes_between_members_as_percent_of_their_mean_size": null}}}]}